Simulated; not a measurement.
{"series": "Interstitials diffusing along the Σ5 (310)[001] symmetric tilt boundary of IrAl (CsCl type)", "what_changes": "the moving element", "about": "These values are gathered from the members' own records, and the series may have further members that aren't given here. A pair of members is compared in the methods that have both. The methods disagree on it if two put it in opposite orders, each by more than any stated margin, and it's otherwise too close to tell if one is within that margin. Signs are counted likewise. A percentage is null where the mean size is within the margin. Agreement between methods doesn't show that they're right.", "quantities": [{"quantity": "migration barrier in the easiest direction, in eV", "methods_and_checks": ["r²SCAN forms and saddles in the DFT code, from a learned potential's search, with the other methods as single points on those structures, scaled to their own lattices. They're at 0 K, with one defect in a small periodic cell. Each migration barrier counts from the lowest state in its own cell, so a boundary that binds the mover can have a higher one than the crystal and still carry more. A migration barrier leaves out the cost of forming the defect. Antisites weren't sought beside a guest, while one of the host's own defects stands for any small group that was found with that atom less or more. Too few measurements could be compared to pass or fail our migration barriers in conducting compounds. The mean error of r²SCAN was 1.56 eV for 3 loosely measured activation energies of guests in films of TiN (205% of their size, with all of ours too high). Such measurements disagree widely, and a film may have open gaps between its grains."], "members": [{"member": "H as an interstitial", "r²SCAN": 0.39, "PBEsol": 0.31, "RPBE": 0.32}, {"member": "N as an interstitial", "r²SCAN": 0.61, "PBEsol": 0.44, "RPBE": 0.54}, {"member": "O as an interstitial", "r²SCAN": 0.93, "PBEsol": 0.73, "RPBE": 0.8}, {"member": "F as an interstitial", "r²SCAN": 0.74, "PBEsol": 0.6, "RPBE": 0.61}, {"member": "the Al interstitial", "r²SCAN": 1.3, "PBEsol": 1.28, "RPBE": 1.15}, {"member": "the Ir interstitial", "r²SCAN": 2.3, "PBEsol": 2.22, "RPBE": 2.09}], "agreement": {"margin": 0.05, "all methods": {"on_each_member's_sign": {"agree": 6, "disagree": 0}, "on_each_pair's_order": {"agree": 15, "disagree": 0}}, "PBEsol against r²SCAN": {"on_each_member's_sign": {"agree": 6, "disagree": 0}, "on_each_pair's_order": {"agree": 15, "disagree": 0}, "mean_difference": -0.115, "mean_absolute_difference_as_percent_of_the_mean_size": 11.0, "mean_absolute_difference_in_changes_between_members_as_percent_of_their_mean_size": 10.4}, "RPBE against r²SCAN": {"on_each_member's_sign": {"agree": 6, "disagree": 0}, "on_each_pair's_order": {"agree": 15, "disagree": 0}, "mean_difference": -0.127, "mean_absolute_difference_as_percent_of_the_mean_size": 12.1, "mean_absolute_difference_in_changes_between_members_as_percent_of_their_mean_size": 8.0}}}, {"quantity": "segregation energy of the lowest state, in eV (negative where it's bound)", "methods_and_checks": [{"for": ["H as an interstitial"], "about": "r²SCAN forms and saddles in the DFT code, from a learned potential's search, with the other methods as single points on those structures, scaled to their own lattices. They're at 0 K, with one defect in a small periodic cell. Each migration barrier counts from the lowest state in its own cell, so a boundary that binds the mover can have a higher one than the crystal and still carry more. A migration barrier leaves out the cost of forming the defect. Antisites weren't sought beside a guest, while one of the host's own defects stands for any small group that was found with that atom less or more. Too few measurements could be compared to pass or fail our migration barriers in conducting compounds. The mean error of r²SCAN was 1.56 eV for 3 loosely measured activation energies of guests in films of TiN (205% of their size, with all of ours too high). Such measurements disagree widely, and a film may have open gaps between its grains."}, {"for": ["N as an interstitial", "O as an interstitial", "F as an interstitial", "the Al interstitial", "the Ir interstitial"], "about": "r²SCAN forms and saddles in the DFT code, from a learned potential's search, with the other methods as single points on those structures, scaled to their own lattices. They're at 0 K, with one defect in a small periodic cell. Each migration barrier counts from the lowest state in its own cell, so a boundary that binds the mover can have a higher one than the crystal and still carry more. A migration barrier leaves out the cost of forming the defect. Antisites weren't sought beside a guest, while one of the host's own defects stands for any small group that was found with that atom less or more. Too few measurements could be compared to pass or fail our migration barriers in conducting compounds. The mean error of r²SCAN was 1.56 eV for 3 loosely measured activation energies of guests in films of TiN (205% of their size, with all of ours too high). Such measurements disagree widely, and a film may have open gaps between its grains. The perfect crystal's energy, from which a segregation energy counts, is corrected to a cell of 432 sites, by r²SCAN's change there, in every method. "}], "members": [{"member": "H as an interstitial", "r²SCAN": -1.61, "PBEsol": -1.53, "RPBE": -1.42}, {"member": "N as an interstitial", "r²SCAN": -2.74, "PBEsol": -2.49, "RPBE": -2.31}, {"member": "O as an interstitial", "r²SCAN": -3.03, "PBEsol": -2.73, "RPBE": -2.66}, {"member": "F as an interstitial", "r²SCAN": -3.84, "PBEsol": -3.66, "RPBE": -3.44}, {"member": "the Al interstitial", "r²SCAN": -7.68, "PBEsol": -7.38, "RPBE": -6.83}, {"member": "the Ir interstitial", "r²SCAN": -7.3, "PBEsol": -7.01, "RPBE": -6.41}], "agreement": {"margin": 0.05, "all methods": {"on_each_member's_sign": {"agree": 6, "disagree": 0}, "on_each_pair's_order": {"agree": 15, "disagree": 0}}, "PBEsol against r²SCAN": {"on_each_member's_sign": {"agree": 6, "disagree": 0}, "on_each_pair's_order": {"agree": 15, "disagree": 0}, "mean_difference": 0.233, "mean_absolute_difference_as_percent_of_the_mean_size": 5.3, "mean_absolute_difference_in_changes_between_members_as_percent_of_their_mean_size": 3.3}, "RPBE against r²SCAN": {"on_each_member's_sign": {"agree": 6, "disagree": 0}, "on_each_pair's_order": {"agree": 15, "disagree": 0}, "mean_difference": 0.522, "mean_absolute_difference_as_percent_of_the_mean_size": 11.9, "mean_absolute_difference_in_changes_between_members_as_percent_of_their_mean_size": 11.1}}}, {"quantity": "migration barrier in the easiest direction less the perfect crystal's, in eV", "methods_and_checks": ["r²SCAN forms and saddles in the DFT code, from a learned potential's search, with the other methods as single points on those structures, scaled to their own lattices. They're at 0 K, with one defect in a small periodic cell. Each migration barrier counts from the lowest state in its own cell, so a boundary that binds the mover can have a higher one than the crystal and still carry more. A migration barrier leaves out the cost of forming the defect. Antisites weren't sought beside a guest, while one of the host's own defects stands for any small group that was found with that atom less or more. Too few measurements could be compared to pass or fail our migration barriers in conducting compounds. The mean error of r²SCAN was 1.56 eV for 3 loosely measured activation energies of guests in films of TiN (205% of their size, with all of ours too high). Such measurements disagree widely, and a film may have open gaps between its grains."], "members": [{"member": "H as an interstitial", "r²SCAN": -0.18, "PBEsol": -0.24, "RPBE": -0.23}, {"member": "N as an interstitial", "r²SCAN": 0.13, "PBEsol": -0.05, "RPBE": 0.1}, {"member": "O as an interstitial", "r²SCAN": 0.67, "PBEsol": 0.44, "RPBE": 0.56}, {"member": "F as an interstitial", "r²SCAN": 0.25, "PBEsol": 0.21, "RPBE": 0.21}, {"member": "the Al interstitial", "r²SCAN": 0.72, "PBEsol": 0.77, "RPBE": 0.64}, {"member": "the Ir interstitial", "r²SCAN": 1.64, "PBEsol": 1.61, "RPBE": 1.52}], "agreement": {"margin": 0.05, "all methods": {"on_each_member's_sign": {"agree": 5, "disagree": 0, "too_close_to_tell": 1}, "on_each_pair's_order": {"agree": 14, "disagree": 0, "too_close_to_tell": 1}}, "PBEsol against r²SCAN": {"on_each_member's_sign": {"agree": 5, "disagree": 0, "too_close_to_tell": 1}, "on_each_pair's_order": {"agree": 14, "disagree": 0, "too_close_to_tell": 1}, "mean_difference": -0.0817, "mean_absolute_difference_as_percent_of_the_mean_size": 16.4, "mean_absolute_difference_in_changes_between_members_as_percent_of_their_mean_size": 16.6}, "RPBE against r²SCAN": {"on_each_member's_sign": {"agree": 6, "disagree": 0}, "on_each_pair's_order": {"agree": 14, "disagree": 0, "too_close_to_tell": 1}, "mean_difference": -0.0717, "mean_absolute_difference_as_percent_of_the_mean_size": 12.0, "mean_absolute_difference_in_changes_between_members_as_percent_of_their_mean_size": 6.1}}}, {"quantity": "activation energy of that mover's dilute flux in the easiest direction less the perfect crystal's, in eV (with the segregation energy counted)", "methods_and_checks": [{"for": ["H as an interstitial"], "about": "r²SCAN forms and saddles in the DFT code, from a learned potential's search, with the other methods as single points on those structures, scaled to their own lattices. They're at 0 K, with one defect in a small periodic cell. Each migration barrier counts from the lowest state in its own cell, so a boundary that binds the mover can have a higher one than the crystal and still carry more. A migration barrier leaves out the cost of forming the defect. Antisites weren't sought beside a guest, while one of the host's own defects stands for any small group that was found with that atom less or more. Too few measurements could be compared to pass or fail our migration barriers in conducting compounds. The mean error of r²SCAN was 1.56 eV for 3 loosely measured activation energies of guests in films of TiN (205% of their size, with all of ours too high). Such measurements disagree widely, and a film may have open gaps between its grains."}, {"for": ["N as an interstitial", "O as an interstitial", "F as an interstitial", "the Al interstitial", "the Ir interstitial"], "about": "r²SCAN forms and saddles in the DFT code, from a learned potential's search, with the other methods as single points on those structures, scaled to their own lattices. They're at 0 K, with one defect in a small periodic cell. Each migration barrier counts from the lowest state in its own cell, so a boundary that binds the mover can have a higher one than the crystal and still carry more. A migration barrier leaves out the cost of forming the defect. Antisites weren't sought beside a guest, while one of the host's own defects stands for any small group that was found with that atom less or more. Too few measurements could be compared to pass or fail our migration barriers in conducting compounds. The mean error of r²SCAN was 1.56 eV for 3 loosely measured activation energies of guests in films of TiN (205% of their size, with all of ours too high). Such measurements disagree widely, and a film may have open gaps between its grains. The perfect crystal's energy, from which a segregation energy counts, is corrected to a cell of 432 sites, by r²SCAN's change there, in every method. "}], "members": [{"member": "H as an interstitial", "r²SCAN": -1.79, "PBEsol": -1.78, "RPBE": -1.66}, {"member": "N as an interstitial", "r²SCAN": -2.61, "PBEsol": -2.54, "RPBE": -2.21}, {"member": "O as an interstitial", "r²SCAN": -2.36, "PBEsol": -2.29, "RPBE": -2.1}, {"member": "F as an interstitial", "r²SCAN": -3.59, "PBEsol": -3.45, "RPBE": -3.23}, {"member": "the Al interstitial", "r²SCAN": -6.97, "PBEsol": -6.62, "RPBE": -6.19}, {"member": "the Ir interstitial", "r²SCAN": -5.66, "PBEsol": -5.4, "RPBE": -4.88}], "agreement": {"margin": 0.05, "all methods": {"on_each_member's_sign": {"agree": 6, "disagree": 0}, "on_each_pair's_order": {"agree": 15, "disagree": 0}}, "PBEsol against r²SCAN": {"on_each_member's_sign": {"agree": 6, "disagree": 0}, "on_each_pair's_order": {"agree": 15, "disagree": 0}, "mean_difference": 0.15, "mean_absolute_difference_as_percent_of_the_mean_size": 3.9, "mean_absolute_difference_in_changes_between_members_as_percent_of_their_mean_size": 6.4}, "RPBE against r²SCAN": {"on_each_member's_sign": {"agree": 6, "disagree": 0}, "on_each_pair's_order": {"agree": 15, "disagree": 0}, "mean_difference": 0.452, "mean_absolute_difference_as_percent_of_the_mean_size": 11.8, "mean_absolute_difference_in_changes_between_members_as_percent_of_their_mean_size": 13.2}}}]}